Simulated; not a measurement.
{"series": "Pairs of C on a site of N with a defect on a site of B in zinc-blende BN, at the charge +1", "what_changes": "the partner", "about": "These values are gathered from the members' own records, and the series may have further members that aren't given here. A pair of members is compared in the methods that have both. The methods disagree on it if two put it in opposite orders, each by more than any stated margin, and it's otherwise too close to tell if one is within that margin. Signs are counted likewise. A percentage is null where the mean size is within the margin. Agreement between methods doesn't show that they're right.", "quantities": [{"quantity": "the relaxation volume with the Fermi level tied to the conduction band's edge, in Å³", "methods_and_checks": ["Plane-wave PAW DFT, from supercells' stresses, with each method on its own lattice. Against measurements, and as a share of their mean size, HSE06 missed the volumes of 12 dopants in Si, Ge, GaAs and diamond by 20% on average, the pressure shifts of 16 levels in Si, Ge, GaAs and InP by 19%, and the traceless dipoles of 6 defects in Si and diamond by 26%, with every clear sign right. Most of those levels' shifts are largely the band's own. No other host was checked, and so no oxide or nitride."], "members": [{"member": "C on a site of B", "HSE06": 1.2, "DD-r²SCAN": 1.3, "r²SCAN": 1.1}, {"member": "Mg on a site of B", "HSE06": 12.2, "DD-r²SCAN": 12.3, "r²SCAN": 12.4}, {"member": "Si on a site of B", "HSE06": 8.9, "DD-r²SCAN": 8.9, "r²SCAN": 9.1}], "agreement": {"margin": 0.7, "all methods": {"on_each_member's_sign": {"agree": 3, "disagree": 0}, "on_each_pair's_order": {"agree": 3, "disagree": 0}}, "DD-r²SCAN against HSE06": {"on_each_member's_sign": {"agree": 3, "disagree": 0}, "on_each_pair's_order": {"agree": 3, "disagree": 0}, "mean_difference": 0.0667, "mean_absolute_difference_as_percent_of_the_mean_size": 0.9, "mean_absolute_difference_in_changes_between_members_as_percent_of_their_mean_size": 0.9}, "r²SCAN against HSE06": {"on_each_member's_sign": {"agree": 3, "disagree": 0}, "on_each_pair's_order": {"agree": 3, "disagree": 0}, "mean_difference": 0.1, "mean_absolute_difference_as_percent_of_the_mean_size": 2.2, "mean_absolute_difference_in_changes_between_members_as_percent_of_their_mean_size": 2.7}}}]}